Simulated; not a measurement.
{"series": "Competing phases: perovskite CaTiO₃ with n times 1 K for Ca and 1 Ta for Ti, with its cations in a quasi-random order, stress-free", "what_changes": "the share", "about": "These values are gathered from the members' own records, and the series may have further members that aren't given here. A pair of members is compared in the methods that have both. The methods disagree on it if two put it in opposite orders, each by more than any stated margin, and it's otherwise too close to tell if one is within that margin. Signs are counted likewise. A percentage is null where the mean size is within the margin. Agreement between methods doesn't show that they're right.", "quantities": [{"quantity": "its energy over the compounds into which it could split, in meV per formula unit", "methods_and_checks": ["DFT in VASP at 0 K, in small ordered cells, from structures that the learned potential PET-MAD proposed. Each functional has its own relaxations, but for HSE06, which is on the r²SCAN+rVV10 structures. For such cells it has no check against measurements. A doped cell is one arrangement in one shape of cell, either of which can decide the sign of a change."], "members": [{"member": "n = 1 in 8 formula units, Ca₇KTi₇TaO₂₄", "r²SCAN+rVV10": 84.7, "PBEsol": 82.5, "LDA": 88.4, "HSE06": 79.5}, {"member": "n = 2 in 8 formula units, Ca₆K₂Ti₆Ta₂O₂₄", "note": "As the cell repeats, its added K and Ta atoms form endless rows of sites under 4 Å apart. ", "r²SCAN+rVV10": 113.4, "PBEsol": 110.0, "LDA": 125.9, "HSE06": 99.2}, {"member": "n = 4 in 8 formula units, Ca₄K₄Ti₄Ta₄O₂₄", "note": "As the cell repeats, its added K and Ta atoms form an endless network of sites under 4 Å apart. ", "r²SCAN+rVV10": 174.2, "PBEsol": 171.9, "LDA": 188.9, "HSE06": 164.5}], "agreement": {"margin": 1.5, "all methods": {"on_each_member's_sign": {"agree": 3, "disagree": 0}, "on_each_pair's_order": {"agree": 3, "disagree": 0}}, "PBEsol against r²SCAN+rVV10": {"on_each_member's_sign": {"agree": 3, "disagree": 0}, "on_each_pair's_order": {"agree": 3, "disagree": 0}, "mean_difference": -2.63, "mean_absolute_difference_as_percent_of_the_mean_size": 2.1, "mean_absolute_difference_in_changes_between_members_as_percent_of_their_mean_size": 1.3}, "LDA against r²SCAN+rVV10": {"on_each_member's_sign": {"agree": 3, "disagree": 0}, "on_each_pair's_order": {"agree": 3, "disagree": 0}, "mean_difference": 10.3, "mean_absolute_difference_as_percent_of_the_mean_size": 8.3, "mean_absolute_difference_in_changes_between_members_as_percent_of_their_mean_size": 12.3}, "HSE06 against r²SCAN+rVV10": {"on_each_member's_sign": {"agree": 3, "disagree": 0}, "on_each_pair's_order": {"agree": 3, "disagree": 0}, "mean_difference": -9.7, "mean_absolute_difference_as_percent_of_the_mean_size": 7.8, "mean_absolute_difference_in_changes_between_members_as_percent_of_their_mean_size": 10.1}}}]}